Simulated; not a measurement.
{"formula": "La10Ge3Se7", "space_group": "C2/m", "property": "orbital make-up of the electronic states", "method": {"name": "r²SCAN+rVV10, with Löwdin's projections of the states", "program": "our DFT code", "known_error": "In our tests on 61 crystals, our DFT code and VASP agreed within 0.05 eV on a centre and 1 point on a share nine times in ten, but another choice of orbitals often changes a share by 10 to 60% of itself, and typically moves a centre by 0.1 eV, or by 0.3 for an early metal's d and 0.7 for a metal's p."}, "notes": ["Our DFT code projects the states on free atoms' orbitals, made orthogonal by Löwdin's method, and our own script averages over energy, so counts and shares are approximate.", "A shell's centre is the mean energy of the middle 80% of its filled states, over all its element's atoms, and its marks are the means around their 10% and 90% points. Its count includes its share of the bonds, so a formally empty shell has one too.", "Energies are from the Fermi level, and states are counted down to −12 eV, or −17 for La 5d, Ge 4s, Ge 4p and Se 4p. A shell may have gaps between its marks, so its centre is a mean and needn't be a level. Weight in a distant band can pull a mark far out, and the centre too.", "Densities of states are of both spins, and are converged to about 5%, except beside narrow peaks and in dips. Those at the Fermi level are averaged over about 0.1 eV, so beside a steep edge they take in its tail.", "The rest of the states lies in shells that aren't named, such as most elements' outer s, or in no orbital, as between the atoms. Most metals' empty p shells aren't projected on, so their neighbours' counts and shares take in part of that weight.", "The d shell of La is wide enough to take in part of the neighbours' states, so its weight in the filled states and at the Fermi level can be too high.", "The f shell of La is empty in the free atom, so its count is mixed in from other states, and its weight in the filled states and at the Fermi level depends much on the projection.", "These states are calculated without spin–orbit coupling, which would split Se 4p."], "values": {"filled_shells": {"La 5d": {"electrons_per_atom": 2.0, "centre_eV": null, "lower_mark_eV": null, "upper_mark_eV": -0.6}, "La 4f": {"electrons_per_atom": 0.2, "centre_eV": -2.18, "lower_mark_eV": -4.5, "upper_mark_eV": -0.2}, "Ge 4s": {"electrons_per_atom": 1.3, "centre_eV": -7.75, "lower_mark_eV": -8.1, "upper_mark_eV": -7.1}, "Ge 4p": {"electrons_per_atom": 3.0, "centre_eV": -1.53, "lower_mark_eV": -2.2, "upper_mark_eV": -0.9}, "Se 4p": {"electrons_per_atom": 4.5, "centre_eV": -4.17, "lower_mark_eV": -4.9, "upper_mark_eV": -3.5}}, "states_at_the_fermi_level_per_eV_per_atom": 0.38, "mean_states_per_eV_per_atom_in_ranges_from_the_fermi_level": {"−1.5 to 0 eV": 0.41, "−0.3 to 0 eV": 0.31, "0 to 0.3 eV": 0.42, "0 to 1.5 eV": 0.8}, "shares_at_the_fermi_level_percent": {"La 5d": 70, "La 4f": 13, "Ge 4p": 8, "Se 4p": 4, "the rest": 4}, "states_at_the_fermi_level_per_eV_per_atom_of_its_element": {"La 5d": 0.54, "La 4f": 0.1, "Ge 4s": 0.003, "Ge 4p": 0.19, "Se 4p": 0.049}}, "structure": {"cell": {"a": 7.525, "b": 21.694, "c": 7.535, "beta": 109.55}, "sites": [["La", "4i", 0.2461, 0, 0.7551], ["La", "8j", 0.25, 0.2985, 0.2576], ["La", "8j", 0.2493, 0.4001, 0.7499], ["Ge", "2a", 0, 0, 0], ["Ge", "4h", 0, 0.3013, 0.5], ["Se", "2d", 0, 0.5, 0.5], ["Se", "4g", 0, 0.2001, 0], ["Se", "4g", 0, 0.3998, 0], ["Se", "4h", 0, 0.0993, 0.5]], "relaxed_in": "r²SCAN+rVV10", "starting_structure": "a guess, made by putting other elements into another crystal's structure, and relaxing or resizing it with learned potentials"}, "ground_state": {"method": "r²SCAN+rVV10", "program": "our DFT code", "energy_above_hull_meV_per_atom": 0, "magnetic_order": "none"}, "notes_on_the_results": {"notes": ["Part of La 5d lies far down, among the s bands, which pull its lower mark down to −8.2 eV, and can pull its centre too, which comes out at −2.91 eV, so neither is given as a value.", "Within 1.5 eV of the Fermi level the density of states, per eV and atom and averaged over about 0.1 eV, is highest (2.20) at the upper end of that range. Within 1.5 eV of the Fermi level it is lowest (0.16) at −0.75 eV."]}, "run_times": {"this_property": ["Our DFT code, r²SCAN+rVV10 single point with density of states (20 atoms, 180 k-points, 10×10×10 k-mesh for the density of states): 5.9 min on 16 vCPUs (AMD EPYC)."]}}